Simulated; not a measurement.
{"subject": "Diffusion of Cu as an interstitial along the Σ5 (210)[001] symmetric tilt boundary of ZrN (rock salt)", "series": ["Interstitials diffusing along the Σ5 (210)[001] symmetric tilt boundary of ZrN (rock salt), in which the moving element changes", "Diffusion of Cu as an interstitial along grain boundaries of ZrN (rock salt), in which the boundary changes"], "method": "Plane-wave PAW r²SCAN, at a cutoff of 510 eV, with no spin–orbit coupling, zero-point energy, tunnelling or entropy. The periodic cell has 144 sites and one defect, 8.6 Å from its images. Its size is fixed, as are the atoms at its second boundary, 13.4 Å away. The perfect crystal's cell has 128 sites, and meshes that are about as dense. A learned potential proposed the defect's forms and the hops between them, some of several atoms at once, within about 4.5 Å of the boundary. An optimiser of ours then relaxed on r²SCAN's forces the forms that might be lowest, and the forms and saddles of the lowest routes, aiming at 0.03 eV/Å, on 5 k-points and with a Gaussian smearing of 0.25 eV. Those runs had no spin. Hops in which atoms pass from site to site in a ring round the cell were left out. Each relaxed hop was traced from end to end, in steps that move no atom by more than about 1 Å, so a short one may have no points but its ends and its top. No frequencies were calculated. Each energy is a single point on 29 k-points, with a search for lower electronic states, extrapolated from a smearing of 0.15 eV. There the program solves a few k-points and interpolates to the rest, and the search's trials take a coarser mesh. The other methods are such single points on r²SCAN's deciding structures, on 29 k-points, scaled to their own volume of ZrN: PBEsol (480 eV, lengths × 0.9925) and RPBE (480 eV, lengths × 1.0074). Lengths, charges and moments are r²SCAN's. A route is a chain of hops that carries Cu on without end, at least partly along the named direction, and its migration barrier is its highest point over that defect's lowest form. Each migration barrier counts from the lowest state in its own cell, so where the boundary binds the mover it can have a higher one than the crystal and still carry more.", "known_errors": "In random cases without a gap, a second search, twice as hard and on another potential, changed the easiest direction's value by 0.03 eV on average (2% of the mean value), and by over 0.1 eV in 4 of 32, and the other direction's by 0.02 eV on average (1% of the mean value), and by over 0.1 eV in 3 of 32. In tests, mostly of metals' grain boundaries, a new search in a cell of about twice the area changed the easiest direction's value by 0.15 eV on average (8% of the mean value), and by over 0.1 eV in 7 of 12, and the other direction's by 0.13 eV on average (6% of the mean value), and by over 0.1 eV in 3 of 11. One ordered boundary or interface at 0 K isn't a real one, which is more disordered and has many routes.", "lab_check": "Too few measurements could be compared to pass or fail our migration barriers in conducting compounds. The mean error of r²SCAN was 1.56 eV for 3 loosely measured activation energies of guests in films of TiN (205% of their size, with all of ours too high). Such measurements disagree widely, and a film may have open gaps between its grains.", "clean_boundary": {"method": "r²SCAN", "crystal": "rock salt", "sigma": 5, "disorientation_deg": 36.87, "energy_J_m2": 1.931, "excess_volume_A": 1.07, "work_of_separation_J_m2": 2.58, "roomiest_hole_radius_A": 2.63, "roomiest_hole_radius_in_the_bulk_A": 1.99, "repeat_in_coincidence_cells": 1, "found_by": "A search of 1,109 trials on interatomic potentials, ranked by the learned PET-MAD, varied the grains' slide, the boundary's number of atoms and its repeat, at the crystal's composition. r²SCAN relaxed the lowest candidates, and this is the lowest of those that ended soundly, or the simplest that ties with it. Another form lies within 3% of its energy."}, "in_the_perfect_crystal": [{"defect": "Cu as an interstitial", "searched": {"PET-MAD": {"starts": 18, "forms": 1, "paths": 4}, "r²SCAN": {"forms": 1, "paths": 1}}, "forms": [{"form": "A", "Cu": {"neighbours_A": {"N": [2.01, 2.02, 2.02, 2.02], "Zr": [2.32, 2.32, 2.32, 2.32]}, "next_atom_beyond_those_A": 3.81, "Voronoi_volume_A3": 8.6, "Bader_charge_e": 0.38}, "over_the_lowest_form_eV": {"r²SCAN": 0.0}}], "main_hops": [{"hop": 1, "between_forms": ["A", "A"], "atoms_that_move_A": [["Cu", 2.29]], "Cu_at_the_top": {"neighbours_A": {"N": [1.82, 1.82], "Zr": [2.2, 2.2]}, "next_atom_beyond_those_A": 2.8, "Voronoi_volume_A3": 10.0, "Bader_charge_e": 0.19}}], "lowest_route_in_any_direction": {"hops_in_a_repeat": 2, "repeat_A": 3.24, "highest_hop": 1, "migration_barrier_eV": {"PBEsol": 0.89}}}], "at_the_boundary": [{"defect": "Cu as an interstitial", "searched": {"PET-MAD": {"starts": 52, "forms": 10, "paths": 70}, "r²SCAN": {"forms": 4, "paths": 6}}, "forms": [{"form": "A", "Cu": {"height_A": 0.53, "neighbours_A": {"N": [1.97, 2.21]}, "next_atom_beyond_those_A": 2.74, "Voronoi_volume_A3": 17.9, "Bader_charge_e": -0.66}, "over_the_lowest_form_eV": {"r²SCAN": 0.0}}, {"form": "B", "Cu": {"height_A": 0.52, "neighbours_A": {"N": [1.96, 2.18]}, "next_atom_beyond_those_A": 2.7, "Voronoi_volume_A3": 18.0, "Bader_charge_e": -0.59, "moment_muB": 0.0}, "atoms_between_sites": ["Cu", "Zr"], "host_atoms_well_off_their_sites": 1, "over_the_lowest_form_eV": {"r²SCAN": 2.87}}, {"form": "C", "Cu": {"height_A": 0.45, "neighbours_A": {"N": [1.86, 1.92]}, "next_atom_beyond_those_A": 2.75, "Voronoi_volume_A3": 16.9, "Bader_charge_e": 0.15, "moment_muB": -0.0}, "atoms_between_sites": ["Cu", "Zr"], "host_atoms_well_off_their_sites": 1, "over_the_lowest_form_eV": {"r²SCAN": 3.54}}], "main_hops": [{"hop": 1, "between_forms": ["A", "A"], "atoms_that_move_A": [["Cu", 2.53]], "Cu_at_the_top": {"height_A": 0.0, "neighbours_A": {"Zr": [2.62, 2.62, 2.83, 2.83, 3.07, 3.07], "N": [2.63, 2.63, 2.89, 2.89]}, "next_atom_beyond_those_A": 3.27, "Voronoi_volume_A3": 18.7, "Bader_charge_e": -0.82}, "top_over_its_two_ends_eV": {"r²SCAN": [0.96, 0.96]}, "top_over_the_lowest_form_eV": {"r²SCAN": 0.96}}, {"hop": 2, "between_forms": ["A", "B"], "atoms_that_move_A": [["Zr", 2.12]], "Zr_at_the_top": {"height_A": 0.28, "neighbours_A": {"N": [2.07, 2.19]}, "next_atom_beyond_those_A": 2.78, "Voronoi_volume_A3": 18.7, "Bader_charge_e": 1.25, "moment_muB": -0.07}, "top_over_its_two_ends_eV": {"r²SCAN": [2.96, 0.1]}, "top_over_the_lowest_form_eV": {"r²SCAN": 2.96}}, {"hop": 3, "between_forms": ["B", "C"], "atoms_that_move_A": [["Cu", 1.68]], "Cu_at_the_top": {"height_A": 0.36, "neighbours_A": {"N": [1.91, 2.17]}, "next_atom_beyond_those_A": 2.58, "Voronoi_volume_A3": 18.2, "Bader_charge_e": -0.22, "moment_muB": 0.01}, "top_over_its_two_ends_eV": {"r²SCAN": [0.75, 0.08]}, "top_over_the_lowest_form_eV": {"r²SCAN": 3.61}}, {"hop": 4, "between_forms": ["A", "C"], "atoms_that_move_A": [["Cu", 4.12], ["Zr", 2.13]], "Cu_at_the_top": {"height_A": 0.92, "neighbours_A": {"N": [1.89]}, "next_atom_beyond_those_A": 2.45, "Voronoi_volume_A3": 15.7, "Bader_charge_e": -0.16}, "top_over_its_two_ends_eV": {"r²SCAN": [4.76, 1.22]}, "top_over_the_lowest_form_eV": {"r²SCAN": 4.76}}], "lowest_route_along_[001]": {"hops_in_a_repeat": 2, "repeat_A": {"[001]": 4.59, "[1-20]": 0.0}, "highest_hop": 1, "migration_barrier_eV": {"r²SCAN": 0.96, "PBEsol": 0.98, "RPBE": 0.77}}, "lowest_route_along_[1-20]": {"hops_in_a_repeat": 3, "repeat_A": {"[001]": 2.29, "[1-20]": 5.13}, "highest_hop": 4, "migration_barrier_eV": {"r²SCAN": 4.76, "PBEsol": 4.85, "RPBE": 4.46}}}], "result": {"in the perfect crystal": {"migration_barrier_eV": {"PBEsol": 0.89}}, "along [001]": {"migration_barrier_eV": {"r²SCAN": 0.96, "PBEsol": 0.98, "RPBE": 0.77}}, "along [1-20]": {"migration_barrier_eV": {"r²SCAN": 4.76, "PBEsol": 4.85, "RPBE": 4.46}}, "segregation_energy_eV_negative_if_bound": {"r²SCAN": -7.56, "PBEsol": -7.42, "RPBE": -7.14}, "easiest_top_over_the_lowest_state_in_the_perfect_crystal_eV": {"r²SCAN": -6.59, "PBEsol": -6.44, "RPBE": -6.38}, "easiest_direction_less_the_perfect_crystal_eV": {"PBEsol": 0.09}, "with_the_segregation_energy_counted": {"about": "That difference plus the segregation energy is the change in the activation energy of the flux that this defect carries, while it's dilute and in equilibrium with the perfect crystal. A strongly bound one soon fills its sites, and then gains less. Another defect may carry more.", "easiest_direction_less_the_perfect_crystal_eV": {"r²SCAN": -7.36, "PBEsol": -7.33, "RPBE": -7.08}, "agreement": "The methods agree on the sign. In r²SCAN, PBEsol and RPBE that flux has a lower activation energy along the boundary. They span 0.28 eV, or 4% of the largest."}, "log10_rates": {"about": "The common logarithm of (kT/h) exp(−E/kT), per second, with that migration barrier as E. The prefactor is assumed, and entropies and correlation are left out, so it may be off by a few powers of ten. It's for a defect that is already there.", "at_100_C": {"easiest direction": {"r²SCAN": -0.1, "PBEsol": -0.3, "RPBE": 2.5, "spread": 2.8}, "perfect crystal": {"r²SCAN": 2.6, "PBEsol": 0.9, "RPBE": 3.4, "spread": 2.5}}, "at_400_C": {"easiest direction": {"r²SCAN": 6.0, "PBEsol": 5.8, "RPBE": 7.4, "spread": 1.6}, "perfect crystal": {"r²SCAN": 7.5, "PBEsol": 6.5, "RPBE": 7.9, "spread": 1.4}}}}, "structures": {"of": "Cu as an interstitial, at the boundary, relaxed in r²SCAN", "cell_A": [[6.8788, 5.1272, 0.0], [-6.8788, 5.1272, 0.0], [0.0, 0.0, 26.7479]], "boundary_at_z_A": 13.37, "symbols": "N Zr Zr N N Zr Zr N N Zr Zr N N Zr Zr N N Zr Zr N Zr N N Zr N Zr Zr N N Zr Zr N Zr N N Zr N Zr Zr N N Zr Zr N Zr N N Zr N Zr Zr N N Zr Zr N N Zr Zr N N Zr Zr N Zr N N Zr N Zr Zr N N Zr Zr N Zr N N Zr N Zr Zr N N Zr Zr N Zr N N Zr N Zr Zr N N Zr Zr N N Zr Zr N N Zr Zr N Zr N N Zr N Zr Zr N N Zr Zr N Zr N N Zr N Zr Zr N N Zr Zr N Zr N N Zr N Zr Zr N N Zr Zr N Cu", "lowest_form_A": [[0.0, 0.93, 1.07], [2.29, 0.89, 1.09], [0.0, 0.89, 25.66], [2.29, 0.93, 25.68], [-2.29, 6.05, 1.07], [0.0, 6.02, 1.09], [-2.29, 6.02, 25.66], [0.0, 6.05, 25.68], [2.29, 6.05, 1.07], [4.59, 6.02, 1.09], [2.29, 6.02, 25.66], [4.59, 6.05, 25.68], [0.0, 4.13, 2.1], [2.29, 4.12, 2.18], [0.0, 2.13, 3.0], [2.29, 2.04, 3.07], [0.0, 0.02, 4.1], [2.29, 0.05, 4.13], [2.29, 3.05, 5.14], [0.0, 3.09, 5.15], [0.0, 1.02, 6.16], [2.29, 1.04, 6.21], [2.29, 4.1, 7.16], [0.01, 4.13, 7.2], [-0.0, 2.06, 8.22], [2.29, 2.1, 8.25], [2.29, 5.11, 9.22], [-0.01, 5.15, 9.27], [2.29, 3.11, 10.31], [-0.0, 3.03, 10.36], [2.29, 1.08, 11.32], [-0.02, 1.02, 11.23], [2.29, 4.23, 12.28], [-0.02, 4.26, 12.28], [2.29, 4.16, 14.46], [0.0, 4.17, 14.44], [2.29, 1.0, 15.59], [-0.03, 1.01, 15.53], [2.29, 3.05, 16.49], [-0.01, 3.08, 16.47], [2.29, 5.12, 17.49], [-0.02, 5.09, 17.52], [-0.02, 2.07, 18.53], [2.29, 2.03, 18.55], [2.29, 4.12, 19.55], [0.0, 4.09, 19.59], [0.0, 1.02, 20.54], [2.29, 1.01, 20.6], [2.29, 3.08, 21.6], [-0.0, 3.04, 21.62], [0.0, 0.03, 22.61], [2.29, 0.0, 22.66], [-0.0, 2.03, 23.68], [2.29, 2.12, 23.75], [-0.0, 4.12, 24.57], [2.29, 4.13, 24.65], [-2.29, 9.26, 2.1], [-0.0, 9.25, 2.18], [-2.29, 7.26, 3.0], [0.0, 7.16, 3.07], [-2.29, 5.14, 4.1], [0.0, 5.17, 4.13], [-0.0, 8.18, 5.14], [-2.29, 8.22, 5.15], [-2.3, 6.15, 6.16], [-0.0, 6.17, 6.2], [-0.0, 9.24, 7.15], [-2.3, 9.26, 7.21], [-2.29, 7.19, 8.22], [0.0, 7.24, 8.23], [0.02, 10.24, 9.22], [-2.29, 10.28, 9.26], [-0.0, 8.25, 10.3], [-2.29, 8.16, 10.36], [0.02, 6.15, 11.18], [-2.28, 6.14, 11.23], [0.01, 9.4, 12.28], [-2.28, 9.39, 12.29], [-0.01, 9.32, 14.45], [-2.3, 9.3, 14.44], [0.01, 6.1, 15.46], [-2.26, 6.14, 15.53], [0.01, 8.13, 16.38], [-2.29, 8.21, 16.47], [0.01, 10.25, 17.48], [-2.28, 10.21, 17.52], [-2.28, 7.2, 18.52], [0.01, 7.17, 18.52], [-0.0, 9.23, 19.55], [-2.29, 9.21, 19.59], [-2.3, 6.15, 20.54], [-0.0, 6.14, 20.59], [0.0, 8.21, 21.61], [-2.29, 8.17, 21.62], [-2.3, 5.16, 22.61], [0.0, 5.13, 22.65], [-2.29, 7.16, 23.68], [0.0, 7.25, 23.75], [-2.3, 9.25, 24.57], [-0.0, 9.26, 24.65], [2.29, 9.26, 2.1], [4.59, 9.25, 2.18], [2.29, 7.26, 3.0], [4.59, 7.16, 3.07], [2.29, 5.14, 4.09], [4.59, 5.17, 4.13], [4.58, 8.18, 5.14], [2.29, 8.21, 5.13], [2.29, 6.14, 6.16], [4.59, 6.17, 6.2], [4.59, 9.24, 7.15], [2.29, 9.25, 7.19], [2.29, 7.19, 8.21], [4.58, 7.23, 8.23], [4.57, 10.24, 9.22], [2.29, 10.26, 9.26], [4.58, 8.25, 10.3], [2.29, 8.18, 10.35], [4.57, 6.15, 11.18], [2.29, 6.17, 11.25], [4.58, 9.41, 12.28], [2.29, 9.28, 12.26], [4.59, 9.32, 14.45], [2.29, 9.43, 14.42], [4.58, 6.1, 15.46], [2.29, 6.1, 15.56], [4.58, 8.13, 16.38], [2.29, 8.23, 16.4], [4.57, 10.25, 17.48], [2.29, 10.2, 17.52], [2.29, 7.2, 18.5], [4.58, 7.17, 18.52], [4.59, 9.23, 19.55], [2.29, 9.22, 19.58], [2.29, 6.16, 20.55], [4.59, 6.14, 20.59], [4.58, 8.21, 21.61], [2.29, 8.17, 21.61], [2.29, 5.16, 22.61], [4.58, 5.13, 22.65], [2.29, 7.16, 23.67], [4.58, 7.25, 23.75], [2.29, 9.25, 24.57], [4.58, 9.26, 24.65], [2.29, 2.02, 13.9]], "top_of_the_easiest_route_A": [[0.0, 0.93, 1.07], [2.29, 0.89, 1.09], [0.0, 0.89, 25.66], [2.29, 0.93, 25.68], [-2.29, 6.05, 1.07], [0.0, 6.02, 1.09], [-2.29, 6.02, 25.66], [0.0, 6.05, 25.68], [2.29, 6.05, 1.07], [4.59, 6.02, 1.09], [2.29, 6.02, 25.66], [4.59, 6.05, 25.68], [-0.0, 4.13, 2.1], [2.29, 4.12, 2.17], [-0.0, 2.12, 3.0], [2.29, 2.03, 3.07], [-0.0, 0.01, 4.09], [2.29, 0.04, 4.13], [2.28, 3.05, 5.13], [-0.01, 3.09, 5.14], [-0.01, 1.01, 6.16], [2.28, 1.03, 6.2], [2.28, 4.1, 7.16], [-0.0, 4.12, 7.2], [-0.02, 2.05, 8.21], [2.27, 2.09, 8.22], [2.27, 5.1, 9.21], [-0.02, 5.14, 9.26], [2.27, 3.11, 10.27], [-0.02, 3.03, 10.36], [2.24, 1.04, 11.2], [-0.03, 1.01, 11.26], [2.28, 4.21, 12.3], [-0.02, 4.24, 12.3], [2.27, 4.27, 14.46], [-0.0, 4.26, 14.47], [2.28, 1.02, 15.58], [-0.0, 1.02, 15.57], [2.32, 3.02, 16.39], [0.02, 3.1, 16.45], [2.31, 5.13, 17.48], [0.0, 5.1, 17.54], [0.01, 2.09, 18.52], [2.31, 2.06, 18.53], [2.31, 4.13, 19.54], [0.02, 4.1, 19.6], [0.01, 1.04, 20.55], [2.3, 1.01, 20.6], [2.3, 3.09, 21.6], [0.01, 3.04, 21.62], [0.01, 0.04, 22.61], [2.3, 0.01, 22.66], [0.0, 2.03, 23.68], [2.3, 2.13, 23.75], [0.0, 4.12, 24.57], [2.3, 4.13, 24.65], [-2.3, 9.26, 2.1], [-0.0, 9.25, 2.17], [-2.3, 7.25, 3.0], [-0.0, 7.16, 3.07], [-2.3, 5.14, 4.09], [-0.01, 5.17, 4.13], [-0.01, 8.17, 5.13], [-2.3, 8.21, 5.15], [-2.3, 6.14, 6.15], [-0.01, 6.16, 6.2], [-0.01, 9.23, 7.15], [-2.31, 9.26, 7.2], [-2.31, 7.18, 8.22], [-0.01, 7.22, 8.22], [-0.0, 10.22, 9.21], [-2.31, 10.26, 9.26], [-0.02, 8.23, 10.3], [-2.32, 8.15, 10.36], [0.0, 6.14, 11.18], [-2.28, 6.14, 11.16], [-0.0, 9.38, 12.28], [-2.28, 9.4, 12.29], [0.01, 9.36, 14.44], [-2.28, 9.34, 14.45], [0.03, 6.14, 15.49], [-2.24, 6.16, 15.55], [0.02, 8.16, 16.39], [-2.27, 8.24, 16.47], [0.02, 10.26, 17.49], [-2.28, 10.23, 17.54], [-2.27, 7.21, 18.52], [0.02, 7.18, 18.54], [0.0, 9.25, 19.55], [-2.28, 9.22, 19.59], [-2.29, 6.16, 20.55], [0.01, 6.14, 20.59], [0.01, 8.21, 21.61], [-2.29, 8.17, 21.62], [-2.29, 5.17, 22.62], [0.01, 5.14, 22.65], [-2.29, 7.16, 23.68], [0.0, 7.25, 23.75], [-2.29, 9.25, 24.57], [0.0, 9.26, 24.65], [2.29, 9.26, 2.1], [4.58, 9.25, 2.17], [2.29, 7.25, 2.99], [4.58, 7.16, 3.07], [2.29, 5.14, 4.09], [4.58, 5.16, 4.13], [4.58, 8.17, 5.13], [2.29, 8.21, 5.13], [2.28, 6.14, 6.16], [4.58, 6.16, 6.2], [4.58, 9.23, 7.15], [2.28, 9.24, 7.19], [2.29, 7.18, 8.21], [4.57, 7.22, 8.22], [4.56, 10.22, 9.21], [2.28, 10.24, 9.23], [4.57, 8.25, 10.32], [2.28, 8.17, 10.35], [4.56, 6.14, 11.17], [2.28, 6.13, 11.26], [4.56, 9.46, 12.32], [2.26, 9.27, 12.27], [4.61, 9.27, 14.48], [2.32, 9.46, 14.43], [4.59, 6.13, 15.49], [2.32, 6.14, 15.58], [4.6, 8.17, 16.39], [2.31, 8.25, 16.42], [4.59, 10.24, 17.51], [2.32, 10.22, 17.53], [2.31, 7.22, 18.53], [4.59, 7.18, 18.54], [4.6, 9.24, 19.56], [2.3, 9.23, 19.6], [2.3, 6.16, 20.55], [4.6, 6.14, 20.59], [4.59, 8.21, 21.62], [2.3, 8.17, 21.61], [2.3, 5.16, 22.62], [4.59, 5.14, 22.66], [2.3, 7.16, 23.68], [4.59, 7.25, 23.75], [2.29, 9.25, 24.57], [4.59, 9.26, 24.65], [3.44, 1.86, 13.37]]}, "run_times": ["search for forms and paths on the learned potential PET-MAD (145 atoms): 1,334 s on 16 vCPUs (AMD EPYC).", "force constants on the learned potential PET-MAD, from which DFT's optimiser starts, 4 runs (145 atoms): 37 to 104 s each on 8 vCPUs (AMD EPYC, Intel Xeon).", "r²SCAN relaxations of forms, paths and saddles in the DFT code, 4 runs (145 atoms): 38 to 91 s each on one H100.", "search for forms and paths on the learned potential PET-MAD, 7 runs (129 to 145 atoms): 3 to 302 s each on 8 vCPUs (AMD EPYC, Intel Xeon).", "r²SCAN single point, with a search for lower electronic states, in the DFT code, 10 runs (129 to 145 atoms): 36 to 149 s each on one H100.", "PBEsol stresses of the perfect crystal, for its lattice, in the DFT code (2 atoms): 11 s on 16 vCPUs (Intel Xeon).", "PBEsol single point, with a search for lower electronic states, in the DFT code, 7 runs (128 to 145 atoms): 20 to 28 s each on one H100.", "RPBE stresses of the perfect crystal, for its lattice, in the DFT code (2 atoms): 7 s on 16 vCPUs (AMD EPYC).", "RPBE single point, with a search for lower electronic states, in the DFT code, 7 runs (128 to 145 atoms): 21 to 38 s each on one H100.", "r²SCAN relaxations of forms, paths and saddles in the DFT code, 2 runs (129 atoms): 821 to 831 s each on 8 vCPUs (AMD EPYC 9755).", "r²SCAN single point, with a search for lower electronic states, in the DFT code (128 atoms): 346 s on 16 vCPUs (AMD EPYC)."]}